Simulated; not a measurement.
{"property": "nucleation of a metal on a surface: a small cluster, flat against heaped", "metal": "Re", "atoms": 3, "substrate": "Rh(111)", "series": ["Re clusters on Rh(111), by the number of atoms", "Clusters of 3 atoms on Rh(111), by the metal", "Clusters of 3 Re atoms, by the substrate"], "slab": "The slab was cut from the bulk crystal, and its lowest 32 atoms are held. Its cell has 64 atoms.", "method": "Plane-wave PAW DFT, with a dipole correction, a 3×3 k-mesh and 0.15 eV of Gaussian smearing, from which the energies are extrapolated to none. PBEsol (cutoff 420 eV) chose the structures. r²SCAN+rVV10 (450 eV) and RPBE (420 eV) relaxed those again wherever they give a value, with no wider search. Each of these has its own lattice constant. In the DFT code each final energy had a search for lower electronic states with collinear spins, which doesn't try every magnetic order. There is no spin–orbit, zero-point or thermal term, and no vibrations were calculated. The free atom is in each method's lowest state, which needn't be the real atom's.", "search": "The learned potentials PET-MAD-S v1.6.0 and PET-OMat-S v1.0.0 (with D3) relaxed 200 random, grown and altered starts, and any that split or came within 4.3 Å of its periodic image was dropped. PBEsol at 420 eV on a 2×2 k-mesh shifted off Γ began to relax 8 of their low structures, and went on with 2, of which 2 had the full settings. A potential also chose some of the relaxations' steps, but every structure here ends on DFT's own forces (at most 0.06 eV/Å, or 0.08 in the other relaxed methods).", "definitions": "A cluster is heaped if an atom sits on top of others, or stands over 1.2 Å above one and clearly further from the slab, so an upright one counts. Any other is called flat, and can be tilted, puckered or even three-dimensional. Either may be a saddle. One under which a bond of the slab has parted counts apart, as reacted. Reactions, alloying and defects weren't searched for. But for their difference, the energies are of the lower of flat and heaped, and a positive binding is a gain.", "known_errors": "This method missed our own marks against measurements. In r²SCAN+rVV10, dimers' binding on metals had a median error of 47% (0.09 eV; always guessing the measured median gives 34%), too strong in 6 of 14, with the right sign in 10 of 11 changes over 0.1 eV. Lone atoms' binding, nearly all on metals, had a median error of 26% (0.53 eV; always guessing the measured median gives 15%), too strong in 21 of 26, with the right sign in 48 of 62 changes over 0.1 eV. Whether the flat cluster of six is the lower gave the observed wetting in 50 of 59 pairs, and wrongly said 'wets' in 9 and 'does not wet' in 0, while guessing that metals alone are wetted gets 50. No nitride, silica or passivated face was among these. A search of twice the effort from another seed, on 25 random pairs of this sort, ended over 0.1 eV lower for 8 of 129 structures and as much higher for 1 (by at most 1.2 eV, or 11% of that one's binding against free atoms). It found 6 forms that the first hadn't, and missed 3. With a denser mesh (and a metal one layer thicker) or a wider sheet, the binding per atom of 12 clusters of four against free atoms moved by at most 0.09 eV (2%). Heaped less flat moved by at most 0.11 eV (10% of its mean size), but for one case whose new search missed the lowest heap, by 2.0 eV.", "doubts": ["Some of these results are doubtful; see the notes after them."], "energies_eV": {"heaped less flat, for the whole cluster (positive if flat is lower)": {"PBEsol": 2.2, "r²SCAN+rVV10": 2.04, "RPBE": 1.63}, "binding per atom, against lone adatoms": {"PBEsol": 0.88, "r²SCAN+rVV10": 0.9, "RPBE": 0.78}, "binding of the last atom, against a lone adatom": {"PBEsol": 1.78, "r²SCAN+rVV10": 1.78, "RPBE": 1.55}, "energy per atom over the bulk metal": {"PBEsol": 1.81, "r²SCAN+rVV10": 1.87, "RPBE": 1.67}, "binding per atom, against free atoms": {"PBEsol": 6.97, "r²SCAN+rVV10": 6.09, "RPBE": 5.37}}, "agreement_on_the_sign": {"heaped less flat, for the whole cluster (positive if flat is lower)": "all 3 methods agree", "binding per atom, against lone adatoms": "all 3 methods agree"}, "structures_in_PBEsol": {"surface_cell_ang": [[10.69, 0.0], [5.35, 9.26]], "flat": {"shape": "planar", "raised_atoms": 0, "distances_between_neighbours_ang": [2.41, 2.41, 2.41], "each_atom's_nearest_in_the_slab_ang": ["Rh 2.48, Rh 2.48, Rh 2.56", "Rh 2.48, Rh 2.48, Rh 2.57", "Rh 2.48, Rh 2.48, Rh 2.56"], "heights_over_the_clean_slab's_highest_atom_but_H_ang": [1.98, 1.98, 1.98], "largest_move_of_a_slab_atom_but_H_ang": 0.12, "bader_charge_e": 0.81, "atoms'_Hirshfeld_moments_muB": [0.0, 0.0, 0.0], "moment_of_the_cell_muB": 0.0, "work_function_eV": 4.4, "binding_within_the_cluster_lifted_off_and_frozen_eV": 8.18, "binding_of_that_frozen_cluster_to_the_slab_eV": 12.74, "distance_to_its_periodic_image_ang": 8.3, "atoms_from_its_middle_ang": ["Re -1.21 0.70 0.00", "Re 0.00 -1.39 0.00", "Re 1.21 0.70 0.00"], "nearest_slab_atoms_ang": ["Rh -1.40 -0.81 -1.96", "Rh 0.00 1.62 -1.96", "Rh 1.40 -0.81 -1.96", "Rh 2.72 1.57 -1.88", "Rh -2.72 1.57 -1.88", "Rh 0.00 -3.14 -1.88"]}, "heaped": {"shape": "planar", "raised_atoms": 1, "distances_between_neighbours_ang": [2.29, 2.29, 2.51], "each_atom's_nearest_in_the_slab_ang": ["Rh 2.38, Rh 2.49, Rh 2.51", "Rh 2.38, Rh 2.49, Rh 2.51", "Rh 3.94"], "heights_over_the_clean_slab's_highest_atom_but_H_ang": [1.88, 1.88, 3.8], "largest_move_of_a_slab_atom_but_H_ang": 0.15, "bader_charge_e": 0.7, "atoms'_Hirshfeld_moments_muB": [0.0, 0.0, 0.2], "moment_of_the_cell_muB": 0.1, "work_function_eV": 4.5, "binding_within_the_cluster_lifted_off_and_frozen_eV": 8.72, "binding_of_that_frozen_cluster_to_the_slab_eV": 9.99, "distance_to_its_periodic_image_ang": 8.2, "atoms_from_its_middle_ang": ["Re 0.62 1.09 -0.64", "Re -0.63 -1.08 -0.64", "Re 0.01 0.00 1.28"], "nearest_slab_atoms_ang": ["Rh -2.01 -0.39 -2.45", "Rh -0.67 1.94 -2.45", "Rh 0.87 -0.50 -2.53", "Rh 2.19 1.91 -2.42", "Rh -0.56 -2.85 -2.42"]}}, "lone_adatom": {"binding_against_the_free_atom_eV": {"PBEsol": 6.09, "r²SCAN+rVV10": 5.2, "RPBE": 4.6}, "in_PBEsol": {"each_atom's_nearest_in_the_slab_ang": ["Rh 2.28, Rh 2.28, Rh 2.28"], "heights_over_the_clean_slab's_highest_atom_but_H_ang": [1.62], "largest_move_of_a_slab_atom_but_H_ang": 0.19, "bader_charge_e": 0.41, "atoms'_Hirshfeld_moments_muB": [0.0], "moment_of_the_cell_muB": 0.0, "work_function_eV": 4.69}}, "free_atom's_unpaired_electrons": {"PBEsol": 5.0, "r²SCAN+rVV10": 5.0, "RPBE": 5.0}, "bulk_metal_cohesive_energy_eV": {"PBEsol": 8.79, "r²SCAN+rVV10": 7.96, "RPBE": 7.04}, "clean_slab_in_PBEsol": {"work_function_eV": 5.29}, "other_runs": "Those of the lone adatom, the clean slab and the other references are in this pair's record of two atoms, and each smaller cluster's in its own.", "notes_on_the_results": {"doubts": ["The clean slab is magnetic in r²SCAN+rVV10, which may be an artefact, and the energies there include whatever of that magnetism the metal quenches."]}, "run_times": ["search for a cluster's structures on the learned potential PET-MAD-S v1.6.0 (67 atoms): 361 s on 8 vCPUs (AMD EPYC).", "search for a cluster's structures on the learned potential PET-OMat-S v1.0.0 (67 atoms): 201 s on 8 vCPUs (AMD EPYC).", "PBEsol points of a first look at a cluster (first steps chosen on PET-MAD-S v1.6.0, corrected to them), in the DFT code, 4 runs (67 atoms): 18 to 28 s each on one H100.", "PBEsol points of a first look at a cluster (first steps chosen on PET-OMat-S v1.0.0, corrected to them), in the DFT code, 4 runs (67 atoms): 18 to 23 s each on one H100.", "PBEsol points that relax a cluster, with the search for lower states (first steps chosen on PET-MAD-S v1.6.0, corrected to them), in the DFT code, 2 runs (67 atoms): 37 to 44 s each on one H100.", "r²SCAN+rVV10 points that relax a cluster, with the search for lower states (first steps chosen on PET-MAD-S v1.6.0, corrected to them), in the DFT code, 2 runs (67 atoms): 40 to 60 s each on one H100.", "RPBE points that relax a cluster, with the search for lower states (first steps chosen on PET-MAD-S v1.6.0, corrected to them), in the DFT code, 2 runs (67 atoms): 35 to 37 s each on one H100.", "PBEsol single points of a cluster lifted off its slab, with the search for lower states, in the DFT code, 2 runs (3 atoms): 12 to 15 s each on one H100."]}